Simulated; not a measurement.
{"material": "amorphous Al₅₁Y₃₀Si₁₉ oxide", "family": "silicate, aluminate and oxynitride glasses", "design": {"Al": 51, "Mg": 0, "Sr": 0, "La": 0, "Y": 30, "Sc": 0, "Ta": 0, "Ti": 0, "nitrogen": 0}, "nominal_atomic_percent": {"Al": 19.65, "Y": 11.56, "Si": 7.32, "O": 61.46}, "method": "One small cell of this glass, which a learned potential quenched from the melt. r²SCAN in the DFT code relaxed the atoms without spin, in a cell whose volume the potential had set, and HSE06 was run on the result. A gap lies between a cell's highest filled and lowest empty levels at Γ, so tail and defect states count. The formation energy is from the elements' crystals and O₂ and N₂ molecules, with no correction. The quench is many orders of magnitude faster than any real melt's, and the glass has no hydrogen or pores, so a deposited film may be denser or lighter. This composition may crystallise or unmix when it is really melted.", "check_against_measurements": "None of these values has been checked against measurements.", "atoms_in_the_cell": {"Al": 15, "O": 48, "Si": 6, "Y": 9}, "shows_crystalline_order": false, "formation_energy_ev_per_atom": -3.294, "r2scan_gap_ev": 4.579, "hse06_gap_ev": 5.634, "relaxation": {"converged": true, "steps": 11, "energy_change_ev": -0.077, "largest_force_left_ev_per_angstrom": 0.022}, "structure_from_the_learned_potential": {"cubic_cell_side_angstrom": 10.01, "positions_angstrom": {"Al": [[0.811, 7.77, 0.124], [7.584, 5.206, 2.352], [9.114, 0.266, 0.449], [7.496, 7.814, 9.684], [2.845, 10.004, 6.108], [6.306, 1.819, 9.578], [5.546, 2.63, 6.699], [7.706, 4.516, 9.559], [5.501, 3.593, 4.022], [1.131, 0.206, 8.341], [2.226, 5.631, 8.551], [4.212, 1.389, 3.682], [6.152, 9.697, 7.196], [1.418, 7.652, 6.086], [2.198, 6.269, 2.397]], "O": [[4.85, 1.082, 0.194], [6.355, 8.717, 8.641], [5.3, 6.599, 6.868], [9.528, 4.412, 4.734], [6.688, 3.98, 6.854], [4.651, 8.557, 1.019], [1.403, 3.265, 6.198], [9.513, 0.891, 7.158], [1.957, 8.858, 9.333], [8.998, 3.698, 8.688], [6.055, 5.781, 1.688], [5.372, 5.057, 4.927], [0.476, 2.495, 2.525], [2.469, 6.608, 7.072], [8.44, 1.76, 5.001], [6.994, 8.006, 1.41], [6.22, 1.404, 7.789], [5.622, 0.564, 2.746], [4.094, 3.144, 3.051], [0.86, 6.154, 9.486], [8.424, 6.414, 3.37], [2.434, 1.279, 7.604], [7.702, 6.058, 5.823], [1.243, 7.696, 1.896], [3.938, 6.561, 2.317], [5.402, 2.115, 5.001], [2.078, 3.814, 8.659], [2.241, 5.746, 4.095], [7.463, 6.174, 9.213], [3.235, 0.476, 2.267], [1.425, 9.196, 6.89], [0.451, 1.138, 9.734], [2.774, 1.112, 4.717], [9.167, 8.586, 9.807], [8.563, 4.359, 1.184], [2.488, 8.478, 4.835], [9.185, 9.989, 2.203], [7.389, 9.523, 5.945], [9.631, 9.492, 4.686], [7.728, 1.337, 0.475], [6.994, 3.767, 3.195], [4.436, 9.401, 6.732], [0.003, 6.959, 5.478], [2.081, 4.664, 1.626], [3.714, 5.966, 9.452], [4.005, 3.301, 7.034], [5.705, 7.795, 3.581], [6.164, 3.572, 9.79]], "Si": [[6.273, 5.473, 6.284], [9.002, 5.92, 4.853], [8.812, 0.349, 5.783], [2.496, 2.897, 7.337], [4.63, 0.143, 1.47], [5.442, 7.358, 1.997]], "Y": [[9.172, 3.167, 6.635], [1.704, 3.623, 3.942], [7.769, 8.653, 3.434], [4.152, 7.916, 8.588], [4.337, 4.53, 0.939], [4.058, 6.89, 4.858], [1.317, 9.694, 3.173], [0.529, 3.513, 0.386], [8.402, 2.137, 2.759]]}}, "structure_relaxed_by_dft": {"cubic_cell_side_angstrom": 10.01, "positions_angstrom": {"Al": [[0.839, 7.72, 0.157], [7.592, 5.234, 2.368], [9.138, 0.244, 0.403], [7.528, 7.811, 9.68], [2.826, 10.001, 6.113], [6.307, 1.802, 9.563], [5.489, 2.639, 6.701], [7.688, 4.519, 9.555], [5.513, 3.597, 4.016], [1.395, 0.144, 8.517], [2.232, 5.632, 8.541], [4.223, 1.383, 3.68], [6.143, 9.702, 7.157], [1.385, 7.71, 6.138], [2.208, 6.264, 2.433]], "O": [[4.871, 1.056, 0.222], [6.406, 8.736, 8.614], [5.319, 6.588, 6.874], [9.558, 4.427, 4.67], [6.655, 3.963, 6.871], [4.667, 8.535, 1.027], [1.354, 3.216, 6.212], [9.28, 0.998, 7.07], [2.086, 8.761, 9.418], [8.99, 3.722, 8.683], [6.065, 5.792, 1.688], [5.366, 5.064, 4.924], [0.496, 2.497, 2.475], [2.474, 6.671, 7.103], [8.378, 1.774, 4.824], [7.008, 8.014, 1.411], [6.153, 1.403, 7.777], [5.652, 0.537, 2.763], [4.117, 3.135, 3.029], [0.871, 6.105, 9.517], [8.407, 6.454, 3.401], [2.515, 1.284, 7.656], [7.729, 5.991, 5.859], [1.244, 7.68, 1.927], [3.942, 6.543, 2.311], [5.388, 2.128, 5.006], [2.065, 3.817, 8.651], [2.268, 5.742, 4.127], [7.429, 6.176, 9.214], [3.257, 0.45, 2.295], [1.393, 9.257, 6.97], [0.518, 1.082, 9.731], [2.786, 1.133, 4.737], [9.215, 8.55, 9.805], [8.568, 4.382, 1.188], [2.451, 8.508, 4.881], [9.197, 10.0, 2.171], [7.301, 9.556, 5.82], [9.611, 9.505, 4.68], [7.759, 1.319, 0.41], [6.996, 3.789, 3.182], [4.413, 9.357, 6.74], [0.011, 6.945, 5.523], [2.075, 4.665, 1.661], [3.736, 5.921, 9.428], [3.952, 3.348, 6.979], [5.68, 7.802, 3.588], [6.166, 3.553, 9.818]], "Si": [[6.273, 5.446, 6.277], [9.012, 5.931, 4.862], [8.72, 0.411, 5.686], [2.469, 2.893, 7.34], [4.649, 0.113, 1.495], [5.447, 7.348, 2.013]], "Y": [[9.103, 3.161, 6.61], [1.684, 3.628, 3.946], [7.717, 8.719, 3.421], [4.237, 7.852, 8.597], [4.34, 4.532, 0.98], [4.038, 6.896, 4.904], [1.286, 9.703, 3.164], [0.531, 3.586, 0.362], [8.401, 2.172, 2.649]]}}, "run_times": ["a learned potential's quench at 7 K/ps in LAMMPS, 4 melts to a run, 4 runs (397 atoms): 3,130 to 3,372 s each on 4 vCPUs (AMD EPYC).", "a learned potential's quench of 6 small cells in LAMMPS (78 atoms): 243 s on 4 vCPUs (AMD EPYC).", "r²SCAN relaxation, 6 runs (78 to 83 atoms): 14 to 57 s each on 16 vCPUs (AMD EPYC).", "r²SCAN single point, 6 runs (78 to 83 atoms): 6 to 12 s each on 16 vCPUs (AMD EPYC, Intel Xeon).", "HSE06 single point, 6 runs (78 to 83 atoms): 11 to 18 s each on 16 vCPUs (AMD EPYC, Intel Xeon)."]}